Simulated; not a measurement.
{"material": "P-4m2 CdZnTe₂(100) [zincblende (110)] on P2₁/c SrBiO₃(10-1)", "family": "junctions of semiconductors and insulators", "design": {"substrate": "SrBiO3", "film": "CdZnTe2", "fit": 1}, "method": "One abrupt interface between two stoichiometric slabs in vacuum, at 0 K, with the film strained to the substrate. Indices are on the axes of each space group's standard setting. Each crystal was relaxed beforehand in r²SCAN+rVV10 in VASP. The learned potential PET-MAD ranked its faces and endings, and with D3 chose the arrangement, and but for magnetic metals and some other magnets set the film's thinning and inner displacements and each slab's far face, which DFT holds as they are. r²SCAN+rVV10 in our DFT code (PAW, 480 eV, dipole correction) relaxed up to 6 Å on each side of the interface, and the same atoms of each slab alone, for up to three pairs of endings. The values are those of the pair with the highest work of separation less the cost of its two cuts, which is the potential's less what the bare slabs gain in DFT. Band edges are those of the unstrained bulk crystals in HSE06, plus any spin–orbit shift from r²SCAN in VASP, lined up by the atoms' potentials in each slab's middle, and followed to the interface along any field there.", "check_against_measurements": {"summary": "The valence offsets were compared with published measurements on 103 pairs, whatever face was measured, and the conduction offsets on 40, many of them derived from measured gaps. They were 0.91 and 0.93 eV off (root mean square). Half of the valence offsets were within 0.38 eV, but 19 missed by over 1 eV, and the worst by 3.9 eV. Sorted afterwards, those with a face that is said to be made neutral by a partly filled plane, or with a warning of a field, did no better than predicting no change, and those with a gap of over 6 eV were about 1.2 eV off. The work and the dipole are unchecked. About a fifth of the library was added after this comparison: most of its magnets, ordered alloys and semimetals, every crystal of over 24 atoms, and those with Pr, Nd or a noble gas.", "properties": {"valence offset": {"bar": "missed, with a mean error in a change of 0.92 eV, against a bar of 0.35 and 1.76 for predicting no change", "least_change_taken_as_resolved": "0.95 eV"}, "conduction offset": {"bar": "missed, with a mean error in a change of 0.70 eV, against a bar of 0.35 and 1.42 for predicting no change", "least_change_taken_as_resolved": "0.95 eV"}}}, "warnings": ["Spin–orbit coupling may close or invert SrBiO₃'s gap, which these edges don't allow for, so they may be out by a few tenths of an eV.", "Under this face, CdZnTe₂'s ordered cell has planes with unlike shares of Cd and Zn, where a random alloy's are alike. So its bare levels and the values belong to this ordering and ending, and needn't be the alloy's.", "CdZnTe₂ is a small ordered cell, which stands for a crystal whose mixed atoms are usually disordered. Its gap and band edges may differ from a random one's by a few tenths of an eV.", "Nothing tests how far the two crystals would react in time, or whether this interface could be grown. Other faces, endings or oxygen contents can give very different values."], "substrate": {"formula": "SrBiO3", "space_group": "P2_1/c", "lattice_lengths_A": [5.937, 6.121, 10.35], "face": "(10-1)", "cells_in_the_ending": 1, "outer_planes_before_relaxing": "O₂, O at 0.6 Å, Sr₂Bi₂ at 1.3 Å, O at 1.9 Å", "on_the_relaxed_bare_face": "each element's outermost atom lies at a depth of 0.0 Å for O, 0.6 Å for Sr and 0.7 Å for Bi", "hse06_gap_eV": 1.09, "r2scan_rvv10_gap_without_spin_orbit_coupling_eV": 0.68, "spin_orbit_coupling_included": true, "bare_ionisation_energy_eV": 4.86, "bare_electron_affinity_eV": 3.77}, "film": {"formula": "CdZnTe2", "space_group": "P-4m2", "lattice_lengths_A": [4.431, 4.431, 6.381], "face": "(100)", "cells_in_the_ending": 1, "outer_planes_before_relaxing": "ZnTe, CdTe at 2.2 Å", "on_the_relaxed_bare_face": "each element's outermost atom lies at a depth of 0.0 Å for Te, 0.9 Å for Zn and 2.4 Å for Cd", "note": "The lattice lengths are the unstrained crystal's, and the bare levels the strained film's.", "hse06_gap_eV": 1.53, "r2scan_rvv10_gap_without_spin_orbit_coupling_eV": 1.36, "spin_orbit_coupling_included": true, "bare_ionisation_energy_eV": 5.36, "bare_electron_affinity_eV": 3.83}, "fit": "2 cells of CdZnTe₂(100) on 1 of SrBiO₃(10-1), with [001] along [010], in 51.9 Å² and 120 atoms; the film is strained by −4.1% and −4.3% in the plane and +4.0% along its normal", "values": {"valence_offset_eV": 0.24, "conduction_offset_eV": 0.68, "work_of_separation_J_per_m2": 1.08, "shortest_distance_across_A": 1.88, "interface_dipole_eV": 0.74, "alignment": "staggered (type II), with the lower conduction edge in SrBiO₃ and the higher valence edge in CdZnTe₂"}, "standard_errors": {}, "definitions": {"valence_offset_eV": "The film's valence edge less the substrate's.", "conduction_offset_eV": "The film's conduction edge less the substrate's.", "work_of_separation_J_per_m2": "The energy to part the interface into two relaxed slabs, with the film still strained.", "shortest_distance_across_A": "The shortest distance between an atom of the substrate and one of the film.", "interface_dipole_eV": "How far joining raises the film's levels against the substrate's, from where a common vacuum level puts them."}, "search": ["the learned potential PET-MAD, with D3's dispersion, relaxed 64 placings of 4 pairs of endings, and has a work of separation of 1.12 J/m² for this one", "SrBiO₃ ends, before relaxing and in one cell of its face, in O₂, O at 0.6 Å, Sr₂Bi₂ at 1.3 Å, O at 1.9 Å", "CdZnTe₂ ends, before relaxing and in one cell of its face, in ZnTe, CdTe at 2.2 Å", "CdZnTe₂'s indices are on its ordered cell's axes, and its (100) is the (110) face of its parent zincblende"], "other_endings": ["in the same DFT with SrBiO₃ ending in O, O at 0.6 Å, O at 1.2 Å, Sr₂Bi₂ at 1.9 Å (the cut goes through a plane of O₂, and leaves it partly filled, with O), which ranks 0.10 J/m² behind: valence offset +0.54 eV, conduction offset +0.98 eV, dipole +0.81 eV and work of separation 0.99 J/m², with a bare ionisation energy of 5.09 eV for SrBiO₃ and Zn–O nearest across (its joined cell's furthest atom, of O, moved 1.51 Å; less sure, for a rearranged joined cell and the start of a reaction or of mixing)", "in the same DFT with CdZnTe₂ ending in CdTe, ZnTe at 2.2 Å, which ranks 0.15 J/m² behind: valence offset +0.63 eV, conduction offset +1.07 eV, dipole +1.02 eV and work of separation 0.93 J/m², with a bare ionisation energy of 5.25 eV for CdZnTe₂ and Cd–O nearest across (its joined cell's furthest atom, of O, moved 1.00 Å; less sure, for next to no gap in the joined cell)"], "bonding": "shortest distance across 1.88 Å (Zn–O, the film's atom first); contacts within 1.17 times their covalent radii and 0.7 Å of both atoms' shortest: Zn–O 3.9 per nm² at 1.88–1.92 Å, Te–O 1.9 per nm² at 1.96 Å, Te–Sr 1.9 per nm² at 3.65 Å", "structure": {"cell_A": [[6.121, 0.0, 0.0], [0.0, 8.479, 0.0], [0.0, 0.0, 60.48]], "symbols": "O O O Sr Bi Bi Sr O O O O O O Sr Bi Bi Sr O O O O O O Sr Bi Bi Sr O O O O O O Sr Bi Bi Sr O O O O O O Sr Bi Bi Sr O O O O O O Sr Bi Bi Sr O O O O O O Sr Bi Bi Sr O O O O O O Sr Bi Bi Sr O O O Cd Te Zn Te Cd Te Zn Te Cd Te Zn Te Cd Te Zn Te Cd Te Zn Te Cd Te Zn Te Cd Te Zn Te Cd Te Zn Te Cd Te Zn Te Cd Te Zn Te", "substrate_atoms": 80, "positions_from_the_learned_potential_A": [[0.7, 8.38, 7.56], [0.89, 4.29, 7.72], [3.13, 2.19, 7.89], [5.74, 6.35, 8.41], [2.75, 4.16, 8.55], [2.61, 0.01, 8.28], [5.75, 2.08, 8.11], [3.15, 6.23, 8.63], [4.71, 3.96, 9.49], [4.91, 0.44, 9.77], [2.04, 3.9, 10.46], [1.91, 0.31, 10.29], [0.26, 6.44, 10.77], [3.41, 2.02, 11.32], [0.01, 8.47, 11.35], [6.11, 4.21, 11.37], [2.78, 6.35, 11.4], [5.94, 2.01, 11.99], [4.36, 7.99, 12.48], [4.23, 4.68, 12.62], [1.17, 8.04, 13.09], [1.3, 4.73, 13.23], [2.8, 2.22, 13.72], [5.81, 6.37, 14.26], [3.06, 4.24, 14.34], [3.06, 8.48, 14.34], [0.31, 2.11, 14.41], [3.32, 6.26, 14.95], [4.82, 3.75, 15.44], [4.95, 0.44, 15.59], [1.89, 3.8, 16.06], [1.76, 0.49, 16.2], [0.26, 6.46, 16.69], [3.37, 2.13, 17.23], [0.0, 8.48, 17.31], [0.0, 4.24, 17.31], [2.75, 6.35, 17.38], [5.87, 2.02, 17.92], [4.36, 7.99, 18.41], [4.23, 4.68, 18.56], [1.17, 8.04, 19.02], [1.3, 4.73, 19.17], [2.8, 2.22, 19.66], [5.81, 6.37, 20.2], [3.06, 4.24, 20.27], [3.06, 8.48, 20.27], [0.31, 2.11, 20.35], [3.32, 6.26, 20.89], [4.82, 3.75, 21.38], [4.95, 0.44, 21.52], [1.89, 3.8, 21.99], [1.76, 0.49, 22.14], [0.26, 6.46, 22.63], [3.37, 2.13, 23.16], [0.0, 8.48, 23.24], [0.0, 4.24, 23.24], [2.75, 6.35, 23.32], [5.87, 2.02, 23.86], [4.36, 7.99, 24.35], [4.23, 4.68, 24.49], [1.17, 8.04, 24.96], [1.33, 4.73, 25.08], [2.83, 2.24, 25.61], [5.77, 6.34, 25.99], [3.03, 4.25, 26.22], [3.03, 0.05, 26.26], [0.29, 2.09, 26.26], [3.32, 6.24, 26.87], [4.89, 3.8, 27.3], [4.82, 0.7, 27.63], [1.82, 3.8, 27.89], [1.63, 0.5, 27.94], [0.13, 6.37, 28.41], [3.01, 2.05, 29.31], [6.0, 8.42, 29.18], [5.94, 4.34, 29.07], [2.73, 6.32, 29.25], [0.72, 2.14, 30.35], [3.8, 8.27, 30.29], [3.94, 4.36, 30.21], [2.13, 2.07, 52.17], [3.67, 4.19, 52.92], [4.67, 4.19, 50.51], [0.07, 2.07, 50.4], [1.66, 2.06, 48.14], [3.43, 4.18, 48.14], [4.74, 4.18, 45.83], [0.11, 2.06, 45.83], [1.66, 2.06, 43.53], [3.43, 4.18, 43.53], [4.74, 4.18, 41.23], [0.11, 2.06, 41.23], [1.66, 2.06, 38.93], [3.43, 4.18, 38.92], [4.74, 4.15, 36.63], [0.16, 2.07, 36.58], [1.67, 2.07, 34.21], [3.42, 4.21, 34.35], [4.59, 4.4, 32.01], [5.96, 2.07, 32.12], [2.13, 6.31, 52.17], [3.67, 8.43, 52.92], [4.67, 8.43, 50.51], [0.07, 6.31, 50.4], [1.66, 6.3, 48.14], [3.43, 8.42, 48.14], [4.74, 8.42, 45.83], [0.11, 6.3, 45.83], [1.66, 6.3, 43.53], [3.43, 8.42, 43.53], [4.74, 8.42, 41.23], [0.11, 6.3, 41.23], [1.66, 6.3, 38.93], [3.43, 8.42, 38.92], [4.75, 8.46, 36.64], [0.07, 6.3, 36.68], [1.6, 6.3, 34.4], [3.42, 8.41, 34.37], [4.54, 8.19, 32.02], [0.31, 6.3, 31.99]], "relaxed_positions_A": [[0.7, 8.38, 7.56], [0.89, 4.29, 7.72], [3.13, 2.19, 7.89], [5.74, 6.35, 8.41], [2.75, 4.16, 8.55], [2.61, 0.01, 8.28], [5.75, 2.08, 8.11], [3.15, 6.23, 8.63], [4.71, 3.96, 9.49], [4.91, 0.44, 9.77], [2.04, 3.9, 10.46], [1.91, 0.31, 10.29], [0.26, 6.44, 10.77], [3.41, 2.02, 11.32], [0.01, 8.47, 11.35], [6.11, 4.21, 11.37], [2.78, 6.35, 11.4], [5.94, 2.01, 11.99], [4.36, 7.99, 12.48], [4.23, 4.68, 12.62], [1.17, 8.04, 13.09], [1.3, 4.73, 13.23], [2.8, 2.22, 13.72], [5.81, 6.37, 14.26], [3.06, 4.24, 14.34], [3.06, 8.48, 14.34], [0.31, 2.11, 14.41], [3.32, 6.26, 14.95], [4.82, 3.75, 15.44], [4.95, 0.44, 15.59], [1.89, 3.8, 16.06], [1.76, 0.49, 16.2], [0.26, 6.46, 16.69], [3.37, 2.13, 17.23], [0.0, 8.48, 17.31], [0.0, 4.24, 17.31], [2.75, 6.35, 17.38], [5.87, 2.02, 17.92], [4.36, 7.99, 18.41], [4.23, 4.68, 18.56], [1.17, 8.04, 19.02], [1.3, 4.73, 19.17], [2.8, 2.22, 19.66], [5.81, 6.37, 20.2], [3.06, 4.24, 20.27], [3.06, 8.48, 20.27], [0.31, 2.11, 20.35], [3.32, 6.26, 20.89], [4.82, 3.75, 21.38], [4.95, 0.44, 21.52], [1.89, 3.8, 21.99], [1.76, 0.49, 22.14], [0.26, 6.46, 22.63], [3.37, 2.13, 23.16], [0.0, 8.48, 23.24], [0.0, 4.24, 23.24], [2.75, 6.35, 23.32], [5.87, 2.02, 23.86], [4.36, 7.99, 24.35], [4.23, 4.68, 24.49], [1.17, 8.04, 24.96], [1.32, 4.75, 25.06], [2.82, 2.23, 25.59], [5.76, 6.34, 26.0], [3.02, 4.25, 26.22], [3.02, 0.05, 26.27], [0.28, 2.09, 26.27], [3.31, 6.24, 26.87], [4.89, 3.82, 27.29], [4.79, 0.73, 27.65], [1.81, 3.79, 27.87], [1.62, 0.51, 27.92], [0.09, 6.37, 28.42], [3.0, 2.04, 29.32], [5.98, 8.43, 29.19], [5.93, 4.33, 29.07], [2.72, 6.32, 29.25], [0.76, 2.13, 30.4], [3.8, 8.25, 30.28], [3.94, 4.37, 30.2], [2.13, 2.08, 52.2], [3.66, 4.19, 52.95], [4.66, 4.19, 50.54], [0.06, 2.07, 50.43], [1.66, 2.06, 48.17], [3.42, 4.18, 48.17], [4.73, 4.19, 45.87], [0.1, 2.07, 45.87], [1.66, 2.06, 43.56], [3.42, 4.18, 43.56], [4.73, 4.19, 41.26], [0.1, 2.07, 41.26], [1.66, 2.06, 38.96], [3.42, 4.18, 38.96], [4.73, 4.15, 36.65], [0.15, 2.07, 36.61], [1.67, 2.07, 34.25], [3.42, 4.21, 34.35], [4.61, 4.4, 32.0], [5.96, 2.06, 32.12], [2.13, 6.32, 52.2], [3.66, 8.43, 52.95], [4.66, 8.43, 50.54], [0.06, 6.31, 50.43], [1.66, 6.3, 48.17], [3.42, 8.42, 48.17], [4.73, 8.43, 45.87], [0.1, 6.31, 45.87], [1.66, 6.3, 43.56], [3.42, 8.42, 43.56], [4.73, 8.43, 41.26], [0.1, 6.31, 41.26], [1.66, 6.3, 38.96], [3.42, 8.42, 38.96], [4.73, 8.46, 36.66], [0.06, 6.3, 36.7], [1.6, 6.3, 34.43], [3.41, 8.41, 34.37], [4.54, 8.17, 32.01], [0.32, 6.29, 32.0]], "largest_force_eV_per_A": 0.066}, "run_times": ["structure search with the learned potential PET-MAD and D3 (120 atoms): 505 s on 16 vCPUs (AMD EPYC).", "r²SCAN+rVV10 potentials and edges of a bulk crystal in our DFT code, 2 runs (4 to 20 atoms): 5 to 9 s each on 16 vCPUs (AMD EPYC).", "HSE06 band edges of a bulk crystal in our DFT code (20 atoms): 9 s on 60 vCPUs (AMD EPYC).", "HSE06 band edges of a bulk crystal in our DFT code (4 atoms): 8 s on 16 vCPUs (AMD EPYC).", "r²SCAN+rVV10 relaxation of a slab in our DFT code, 7 runs (40 to 120 atoms): 55 to 602 s each on 16 vCPUs (AMD EPYC, Intel Xeon).", "r²SCAN+rVV10 single point of a slab in our DFT code, 7 runs (40 to 120 atoms): 76 to 591 s each on 16 vCPUs (AMD EPYC, Intel Xeon)."]}